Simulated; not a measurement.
{"formula": "Rb2MgP2Se6", "space_group": "P2_1/c", "property": "Bader charges", "method": {"name": "r²SCAN+rVV10, with Bader's analysis of the density", "program": "our DFT code", "known_error": "In our tests on over 100 crystals, our DFT code's and VASP's mean charges of an element differed by 0.01 e in the median, and by about 0.3 e at most, in perchlorates, where our DFT code's match a calculation with all the electrons."}, "notes": ["A Bader charge is not an oxidation state: in a salt it's usually smaller, and in an alloy it also counts how the atoms share the space.", "Our own script averages the atoms' charges, and gives any maximum of the density on a bond between two like atoms of a non-metal or metalloid to those atoms.", "The remaining notes are on the crystal's structure and ground state.", "The gap in r²SCAN+rVV10 is typically 20 to 30% too narrow, by our tests."], "structure": {"cell": {"a": 6.491, "b": 12.678, "c": 9.267, "beta": 124.54}, "sites": [["Rb", "4e", 0.2875, 0.1786, 0.5222], ["Mg", "2a", 0, 0, 0], ["P", "4e", 0.3485, 0.5393, 0.3747], ["Se", "4e", 0.0435, 0.0748, 0.7413], ["Se", "4e", 0.2294, 0.6746, 0.4561], ["Se", "4e", 0.4658, 0.0744, 0.2549]], "relaxed_in": "r²SCAN+rVV10", "starting_structure": "a guess, made by putting other elements into another crystal's structure, and relaxing or resizing it with learned potentials"}, "values": {"mean_charges_e": {"Rb": 0.84, "Mg": 1.67, "P": 0.43, "Se": -0.7}, "mean_basin_volumes_Å3": {"Rb": 29.0, "Mg": 6.2, "P": 14.7, "Se": 36.8}}, "ground_state": {"method": "r²SCAN+rVV10", "program": "our DFT code", "energy_above_hull_meV_per_atom": 0, "magnetic_order": "none"}, "run_times": {"this_property": ["Our DFT code, r²SCAN+rVV10 single point with Bader charges (22 atoms, 60 k-points): 41 s on 16 vCPUs (Intel Xeon)."]}}